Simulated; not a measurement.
{"reaction": "Ru(chd)(CO)2 + H2S → RuH(chd)(SH)(CO)2", "what": "Oxidative addition in the gas: the metal inserts into the S–H bond of H2S.", "abbreviations": {"chd": "1,3-cyclohexadiene, C6H8"}, "about": "One reaction of two uncharged molecules in the gas. The first is a precursor for atomic layer or chemical vapour deposition, a fragment of one or the product of its earlier exchanges, and the other a co-reactant, etchant, by-product or radical that it may meet. Such reactions run where doses overlap, and are only analogues of those on a surface. The reaction was listed by rule, so the same pair may react faster in another way, and its molecules may never have been made. Each is taken as a monomer, though some, such as BH3 and many of Al's, dimerise. Formulas show which atoms are joined, and no multiple bonds.", "method": {"program": "PySCF 2.15.1, in Gaussian basis sets with density fitting. Elements beyond Kr have scalar-relativistic core potentials, and lighter ones no relativity.", "search": "The learned potential OrbMol-v2 searched each molecule's shapes, conformers and spins. It sought the path from random guesses with the bonds half made, and by drawing the free molecules together, and followed each saddle down on both sides. Isomers of one complex are taken to interconvert freely.", "structures": "The lowest few forms of each molecule and the lowest path's saddles were relaxed in ωB97X-D3(BJ), in def2-TZVP with def2-SVP on C and H. So were that path's intermediates, and the reactants' complex and the deepest one where the potential binds them by over 34 kJ/mol, in one whole spin. That functional also gave the harmonic vibrations (by finite differences), the dipoles, the Mayer bond orders and the Hirshfeld charges, whose free atoms are spherical, spin-restricted Hartree–Fock ones.", "energies": "Single points on those structures in def2-TZVPD, with no counterpoise correction. ωB97M-V is the main method, and each molecule has the spin that is lowest in it. Open shells are unrestricted, and so is a singlet saddle, pair's complex or molecule with a partly filled d shell, where ωB97X-D3(BJ) finds that lower. Those states were tested for stability only in that functional, from which the others start. The d⁰ molecules of Cr, Ru and Os were tested too, unless a doubt says otherwise, but are taken as open shells only where all four functionals prefer that by 8 kJ/mol or more, since exact exchange favours it. Other singlet molecules are restricted and untested. r²SCAN has no exact exchange, and usually puts barriers too low. Spin–orbit coupling is left out, but for the levels of free O, OH and halogen atoms, which are from separate first-order PBE0 runs in our DFT code.", "thermal_terms": "Ideal gases at 1 bar, of rigid rotors with unscaled harmonic vibrations, each in one conformer. The entropy of modes under about 100 cm⁻¹ is damped by Grimme's formula. All the methods share these terms.", "rates": "Transition-state theory from the free reactants over each saddle, with Eckart's tunnelling. That is in series with their meeting, as hard spheres 5 Å across, and with the products' parting, by detailed balance with such a meeting (or for a single product, with its falling apart at kT/h). They're forward rates, in the limit of high pressure, with any complex in a steady state. An error of 10 kJ/mol changes one eightfold at 300 °C. The shared entropies' error can be tenfold too, and isn't in the spread."}, "known_errors": ["Against measurements on small molecules, ωB97M-V missed three of our five marks. Its reaction enthalpies are off by 7 kJ/mol on average (8%) in 27 cases with no transition metal, which passed, and by 20 (24%) in 14 with one, which missed. Its 16 rates of abstraction are off threefold on average, which passed. Its 12 other rates are off twentyfold, and their changes between like cases by 106%, which missed. The worst are its only two of transition metals: Ti(NMe2)4 with NH3 is ten million times too slow, for no known reason, and Fe(CO)4 with H2, which changes spin, 20,000 times too fast. Its 20 activation energies are off by 7 kJ/mol (42%), which missed. In that order CCSD(T), which lacks that Ti case, is off by 6%, 16%, elevenfold, eightfold and 21%. Four more cases have no calculated rate. Nearly all the rates are of silanes and germanes, and none is of Mo, W, Ru, Rh or Ir, nor of an exchange between centres, a silylation, an addition to an oxo or a transfer of O.", "In 47 random cases with a rate, most of them small, a separate search from other random starts gave one over ten times higher in 1 (2%), by 300,000 times, and over ten times lower in 2.", "DFT refines only the potential's lowest saddle for a stage, unless that fails. "], "molecules": {"Ru(chd)(CO)2": {"spin": "singlet", "charges_e": ["Ru +0.30"], "dipole_D": 2.56, "symmetry_number": 1}, "H2S": {"spin": "singlet", "reacting_bonds": ["S–H 1.34 Å, order 0.99"], "charges_e": ["S -0.13"], "dipole_D": 1.16, "symmetry_number": 2}, "RuH(chd)(SH)(CO)2": {"search": "This form is from a further search, which made its ligands change places. It's 31 kJ/mol under the first search's in ωB97M-V, from which the path was sought.", "spin": "singlet", "reacting_bonds": ["Ru–S 2.46 Å, order 0.85", "Ru–H 1.60 Å, order 0.76"], "charges_e": ["Ru +0.30"], "dipole_D": 4.06, "symmetry_number": 1}}, "the_parted_bond_in_the_product": "S–H 3.97 Å, order 0.02", "reaction_enthalpy_at_298_K_kJ_mol": {"ωB97M-V": -77.9, "PW6B95-D3(BJ)": -67.6, "PBE0-D3(BJ)": -73.0, "r²SCAN-D4": -74.1, "range": "10.3 kJ/mol, 14% of their mean size", "signs": "agree"}, "of_which_zero_point_kJ_mol": 9.1, "reaction_entropy_at_298_K_J_mol_K": -157.4, "ωB97M-V_reaction_free_energy_at_1_bar_kJ_mol": {"100 °C": -19.0, "200 °C": -3.1, "300 °C": 12.7, "400 °C": 28.2}, "paths": [{"whole_spin": "singlet", "tries": 176, "path": "The lowest found. A lower one may exist.", "stages": [{"saddle_between": "the reactants' complex and the product, by descents on the potential, whose saddle is like this one", "imaginary_mode_cm-1": "672i", "enthalpy_over_the_free_reactants_at_298_K_kJ_mol": {"ωB97M-V": -32.2, "PW6B95-D3(BJ)": -22.5, "PBE0-D3(BJ)": -34.3, "r²SCAN-D4": -35.0, "range": "12.5 kJ/mol, 40% of their mean size", "signs": "agree"}, "of_which_zero_point_kJ_mol": 3.1, "entropy_at_298_K_J_mol_K": -159.4, "parting": ["S–H 1.81 Å, order 0.32"], "forming": ["Ru–S 2.45 Å, order 0.74", "Ru–H 1.62 Å, order 0.57"], "charge_on_the_first_reactants_atoms_e": 0.17, "structure_Å": "Ru 0.00 0.00 0.00; C 0.98 1.26 1.42; H 2.02 1.08 1.71; C -0.11 0.61 2.08; H 0.06 -0.12 2.87; C -1.39 0.84 1.50; H -2.21 0.21 1.86; C -1.79 2.25 1.07; H -2.66 2.18 0.39; H -2.14 2.81 1.95; C -0.62 2.97 0.38; H -0.34 3.88 0.94; H -0.90 3.30 -0.63; C 0.60 2.06 0.29; H 1.42 2.45 -0.33; C 1.51 -0.51 -1.05; O 2.43 -0.81 -1.66; C -1.18 0.42 -1.52; O -1.89 0.63 -2.38; S -1.14 -2.16 0.15; H -0.25 -3.04 -0.33; H 0.34 -1.37 0.81"}], "lowest_complexes_found": [{"what": "the reactants' complex", "enthalpy_over_the_free_reactants_at_298_K_kJ_mol": {"ωB97M-V": -88.0, "PW6B95-D3(BJ)": -80.5, "PBE0-D3(BJ)": -91.8, "r²SCAN-D4": -88.2, "range": "11.3 kJ/mol, 13% of their mean size", "signs": "agree"}, "entropy_at_298_K_J_mol_K": -152.1, "parting": ["S–H 1.34 Å, order 0.95"], "forming": ["Ru–S 2.40 Å, order 0.58", "Ru–H 3.11 Å, order 0.00"], "charge_on_the_first_reactants_atoms_e": -0.17}]}], "rates": {"°C": [100, 200, 300, 400], "log10_rate_constant_cm3_per_molecule_and_s": {"ωB97M-V": [-10.3, -11.1, -11.5, -11.8], "PW6B95-D3(BJ)": [-11.6, -12.1, -12.4, -12.6], "PBE0-D3(BJ)": [-10.1, -10.8, -11.3, -11.7], "r²SCAN-D4": [-10.0, -10.8, -11.3, -11.6], "range": [1.6, 1.3, 1.1, 1.0]}, "ωB97M-V_log10_chance_per_collision": [-0.9, -1.7, -2.2, -2.6], "ωB97M-V_limited_at_300_°C_by": "a saddle", "ωB97M-V_tunnelling_factor_at_the_highest_saddle": [1.0, 1.0, 1.0, 1.0]}, "doubts": ["A single product has to lose its energy in collisions, so at a reactor's low pressure the rate can be far lower, or the product may fall apart in another way.", "Some of these results are doubtful; see the notes after them."], "notes_on_the_results": {"doubts": ["In ωB97X-D3(BJ) RuH(chd)(SH)(CO)2 has a singlet form at least 41 kJ/mol lower, in which a new C–H bond has formed, so it may not last.", "Its highest saddle lies below the free reactants in electronic energy, where transition-state theory overstates the rate. No barrier was sought on the way into the complex before it.", "The product's values are for its lowest isomer, whose new ligands are 155° apart. The path may end in a higher isomer that has them side by side, and no way between the two was sought."]}, "run_times": ["search over shapes, conformers and spins, with the learned potential OrbMol-v2, 3 runs (3 to 22 atoms): 6 to 286 s each on 4 vCPUs (AMD EPYC, Intel Xeon).", "ωB97X-D3(BJ) relaxations and vibrations, and single points in four functionals, in PySCF (19 atoms): 1,998 s on 8 vCPUs (AMD EPYC).", "ωB97X-D3(BJ) relaxations and vibrations, and single points in four functionals, in PySCF (3 atoms): 7 s on 4 vCPUs (Intel Xeon).", "ωB97X-D3(BJ) relaxations and vibrations, and single points in four functionals, in PySCF, 3 runs (22 atoms): 2,972 to 4,312 s each on 16 vCPUs (AMD EPYC).", "search for a reaction's path, with the learned potential OrbMol-v2, 2 runs (22 atoms): 557 to 745 s each on 16 vCPUs (AMD EPYC, Intel Xeon).", "ωB97X-D3(BJ) saddle search and vibrations, and single points in four functionals, in PySCF (22 atoms): 1,855 s on 16 vCPUs (AMD EPYC).", "ωB97X-D3(BJ) relaxation of a complex, its vibrations, and single points in four functionals, in PySCF (22 atoms): 2,475 s on 16 vCPUs (AMD EPYC).", "search for forms with the ligands in other places, with the learned potential OrbMol-v2 (22 atoms): 61 s on 4 vCPUs (Intel Xeon)."]}